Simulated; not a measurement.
{"material": "P4bm Ba₂TiSi₂O₈(100) on P6₃22 BaAl₂O₄(10-10)", "family": "junctions of semiconductors and insulators", "design": {"substrate": "BaAl2O4", "film": "Ba2TiSi2O8", "fit": 1}, "method": "One abrupt interface between two stoichiometric slabs in vacuum, at 0 K, with the film strained to the substrate. Indices are on the axes of each space group's standard setting. Each crystal was relaxed beforehand in r²SCAN+rVV10 in VASP. The learned potential PET-MAD ranked its faces and endings, and with D3 chose the arrangement, and but for magnetic metals and some other magnets set the film's thinning and inner displacements and each slab's far face, which DFT holds as they are. r²SCAN+rVV10 in our DFT code (PAW, 480 eV, dipole correction) relaxed up to 6 Å on each side of the interface, and the same atoms of each slab alone, for up to three pairs of endings. The values are those of the pair with the highest work of separation less the cost of its two cuts, which is the potential's less what the bare slabs gain in DFT. Band edges are those of the unstrained bulk crystals in HSE06, plus any spin–orbit shift from r²SCAN in VASP, lined up by the atoms' potentials in each slab's middle, and followed to the interface along any field there.", "check_against_measurements": {"summary": "The valence offsets were compared with published measurements on 103 pairs, whatever face was measured, and the conduction offsets on 40, many of them derived from measured gaps. They were 0.91 and 0.93 eV off (root mean square). Half of the valence offsets were within 0.38 eV, but 19 missed by over 1 eV, and the worst by 3.9 eV. Sorted afterwards, those with a face that is said to be made neutral by a partly filled plane, or with a warning of a field, did no better than predicting no change, and those with a gap of over 6 eV were about 1.2 eV off. The work and the dipole are unchecked. About a fifth of the library was added after this comparison: most of its magnets, ordered alloys and semimetals, every crystal of over 24 atoms, and those with Pr, Nd or a noble gas.", "properties": {"valence offset": {"bar": "missed, with a mean error in a change of 0.92 eV, against a bar of 0.35 and 1.76 for predicting no change", "least_change_taken_as_resolved": "0.95 eV"}, "conduction offset": {"bar": "missed, with a mean error in a change of 0.70 eV, against a bar of 0.35 and 1.42 for predicting no change", "least_change_taken_as_resolved": "0.95 eV"}}}, "warnings": ["Only those faces of Ba₂TiSi₂O₈ that have small cells were tried, so it may have one of lower energy.", "Nothing tests how far the two crystals would react in time, or whether this interface could be grown. Other faces, endings or oxygen contents can give very different values."], "substrate": {"formula": "BaAl2O4", "space_group": "P6_322", "lattice_lengths_A": [5.183, 5.183, 8.867], "face": "(10-10)", "cells_in_the_ending": 1, "outer_planes_before_relaxing": "Al₂O₃, Al₂O₃ at 1.5 Å, Ba₂O₂ at 3.0 Å", "on_the_relaxed_bare_face": "each element's outermost atom lies at a depth of 0.0 Å for O, 0.3 Å for Al and 3.1 Å for Ba", "hse06_gap_eV": 5.63, "r2scan_rvv10_gap_without_spin_orbit_coupling_eV": 4.43, "spin_orbit_coupling_included": true, "bare_ionisation_energy_eV": 7.8, "bare_electron_affinity_eV": 2.16}, "film": {"formula": "Ba2TiSi2O8", "space_group": "P4bm", "lattice_lengths_A": [8.534, 8.534, 5.156], "face": "(100)", "cells_in_the_ending": 1, "outer_planes_before_relaxing": "O, Ba at 1.0 Å, SiO at 1.4 Å, O at 1.8 Å", "on_the_relaxed_bare_face": "each element's outermost atom lies at a depth of 0.0 Å for O, 0.7 Å for Ba, 1.3 Å for Si and 2.6 Å for Ti", "note": "The lattice lengths are the unstrained crystal's, and the bare levels the strained film's.", "hse06_gap_eV": 5.86, "r2scan_rvv10_gap_without_spin_orbit_coupling_eV": 4.41, "spin_orbit_coupling_included": true, "bare_ionisation_energy_eV": 7.49, "bare_electron_affinity_eV": 1.63}, "fit": "1 cell of Ba₂TiSi₂O₈(100) on 1 of BaAl₂O₄(10-10), with [001] along [1-210], in 46.0 Å² and 135 atoms; the film is strained by +3.9% and +0.5% in the plane and −1.8% along its normal", "values": {"valence_offset_eV": -0.28, "conduction_offset_eV": -0.05, "work_of_separation_J_per_m2": 1.42, "shortest_distance_across_A": 1.74, "interface_dipole_eV": -0.58, "alignment": "between types I and II, as the two conduction edges are nearly level"}, "standard_errors": {}, "definitions": {"valence_offset_eV": "The film's valence edge less the substrate's.", "conduction_offset_eV": "The film's conduction edge less the substrate's.", "work_of_separation_J_per_m2": "The energy to part the interface into two relaxed slabs, with the film still strained.", "shortest_distance_across_A": "The shortest distance between an atom of the substrate and one of the film.", "interface_dipole_eV": "How far joining raises the film's levels against the substrate's, from where a common vacuum level puts them."}, "search": ["the learned potential PET-MAD, with D3's dispersion, relaxed 32 placings of 2 pairs of endings, and has a work of separation of 1.46 J/m² for this one", "BaAl₂O₄ ends, before relaxing and in one cell of its face, in Al₂O₃, Al₂O₃ at 1.5 Å, Ba₂O₂ at 3.0 Å", "Ba₂TiSi₂O₈ ends, before relaxing and in one cell of its face, in O, Ba at 1.0 Å, SiO at 1.4 Å, O at 1.8 Å"], "other_endings": ["in the same DFT with BaAl₂O₄ ending in Ba₂O₂, Al₂O₃ at 1.5 Å, Al₂O₃ at 3.0 Å, which ranks 0.66 J/m² behind: valence offset −0.96 eV, conduction offset −0.73 eV, dipole +0.65 eV and work of separation 0.76 J/m², with a bare ionisation energy of 5.88 eV for BaAl₂O₄ and O–Ba nearest across (its joined cell's furthest atom, of Ba, moved 0.79 Å)"], "bonding": "shortest distance across 1.74 Å (O–Al, the film's atom first); contacts within 1.17 times their covalent radii and 0.7 Å of both atoms' shortest: O–Al 2.2 per nm² at 1.74 Å, Ba–O 6.5 per nm² at 2.68–3.11 Å", "structure": {"cell_A": [[5.183, 0.0, 0.0], [0.0, 8.867, 0.0], [0.0, 0.0, 57.6]], "symbols": "Ba Ba O O Al Al O O O O O Al Al O Ba Ba O O Al Al O O O O O Al Al O Ba Ba O O Al Al O O O O O Al Al O Ba Ba O O Al Al O O O O O Al Al O Ba Ba O O Al Al O O O O O Al Al O O Ba Si O O Ti O O O O Si Ba O O Ba Si O O Ti O O O O Si Ba O O Ba Si O O Ti O O O O Si Ba O O Ba Si O O Ti O O O O Si Ba O O Ba Si O O Ti O O O O Si Ba O", "substrate_atoms": 70, "positions_from_the_learned_potential_A": [[2.59, 6.66, 7.15], [2.59, 2.22, 7.03], [4.15, 0.15, 6.91], [1.03, 4.29, 6.91], [5.05, 8.43, 8.27], [0.14, 4.87, 8.26], [5.18, 6.65, 8.17], [3.63, 4.39, 8.46], [1.55, 0.04, 8.47], [4.17, 8.72, 9.78], [1.01, 4.58, 9.78], [2.65, 3.97, 9.86], [2.54, 0.46, 9.86], [2.59, 2.22, 9.83], [5.18, 6.65, 11.31], [0.0, 2.22, 11.36], [1.78, 0.03, 11.38], [3.4, 4.4, 11.38], [2.59, 8.39, 12.84], [2.59, 4.91, 12.84], [2.59, 6.65, 12.84], [0.91, 4.43, 12.93], [4.27, 0.0, 12.93], [1.68, 0.0, 14.26], [3.5, 4.43, 14.26], [0.0, 3.96, 14.34], [0.0, 0.48, 14.34], [0.0, 2.22, 14.34], [2.59, 6.65, 15.84], [2.59, 2.22, 15.84], [4.41, 0.0, 15.84], [0.77, 4.43, 15.84], [5.18, 8.39, 17.33], [5.18, 4.91, 17.33], [5.18, 6.65, 17.33], [3.5, 4.43, 17.42], [1.68, 0.0, 17.42], [4.27, 0.0, 18.75], [0.91, 4.43, 18.75], [2.59, 3.96, 18.83], [2.59, 0.48, 18.83], [2.59, 2.22, 18.83], [5.18, 6.65, 20.33], [5.18, 2.22, 20.33], [1.82, 0.0, 20.33], [3.36, 4.43, 20.33], [2.59, 8.39, 21.82], [2.59, 4.91, 21.82], [2.59, 6.65, 21.82], [0.91, 4.43, 21.91], [4.27, 0.0, 21.91], [1.69, 0.01, 23.24], [3.5, 4.43, 23.23], [5.18, 3.96, 23.3], [5.18, 0.47, 23.34], [5.16, 2.21, 23.25], [2.63, 6.61, 24.85], [2.56, 2.28, 24.65], [4.51, 0.06, 24.91], [0.78, 4.41, 24.78], [0.1, 8.33, 26.41], [5.18, 4.85, 26.31], [0.06, 6.6, 26.16], [3.51, 4.26, 26.32], [1.78, 0.03, 26.53], [4.44, 0.06, 27.81], [0.89, 4.1, 27.57], [2.59, 3.91, 27.77], [2.88, 0.67, 27.67], [2.69, 2.22, 28.34], [3.18, 3.37, 50.69], [0.05, 4.65, 49.97], [2.66, 2.58, 49.41], [1.08, 2.6, 49.17], [3.22, 1.04, 49.11], [2.83, 8.34, 48.12], [1.18, 8.25, 47.86], [3.33, 3.6, 48.15], [3.4, 6.38, 48.03], [1.18, 4.99, 47.33], [2.78, 4.97, 47.35], [0.19, 2.4, 46.77], [3.51, 0.14, 46.51], [3.45, 4.76, 45.86], [0.17, 6.8, 45.64], [2.81, 0.67, 45.12], [1.23, 0.65, 45.08], [3.47, 2.11, 44.75], [2.96, 3.97, 44.09], [1.26, 3.97, 44.09], [3.43, 8.4, 44.1], [3.48, 5.82, 43.44], [1.24, 7.28, 43.04], [2.83, 7.26, 43.03], [0.16, 1.04, 42.62], [3.55, 3.3, 42.37], [3.55, 7.73, 41.64], [0.16, 5.48, 41.39], [2.83, 2.83, 40.98], [1.24, 2.84, 40.97], [3.48, 1.39, 40.56], [2.96, 8.4, 39.91], [1.27, 8.4, 39.91], [3.43, 3.96, 39.9], [3.47, 6.54, 39.25], [1.23, 5.08, 38.84], [2.83, 5.1, 38.83], [0.15, 2.45, 38.43], [3.55, 0.2, 38.18], [3.55, 4.64, 37.44], [0.15, 6.88, 37.19], [2.83, 0.67, 36.78], [1.23, 0.65, 36.78], [3.47, 2.11, 36.37], [2.96, 3.97, 35.71], [1.26, 3.97, 35.71], [3.43, 8.4, 35.71], [3.48, 5.82, 35.06], [1.22, 7.26, 34.72], [2.81, 7.26, 34.7], [0.17, 1.12, 34.19], [3.49, 3.23, 33.93], [3.51, 7.79, 33.31], [0.19, 5.47, 33.02], [2.81, 2.95, 32.46], [1.22, 2.91, 32.51], [3.43, 1.53, 31.82], [2.83, 8.48, 31.73], [1.17, 8.62, 31.95], [3.36, 4.27, 31.56], [3.15, 6.91, 30.75], [1.09, 5.18, 30.61], [2.65, 5.37, 30.44], [0.06, 2.91, 29.83], [3.3, 4.83, 29.07]], "relaxed_positions_A": [[2.59, 6.66, 7.15], [2.59, 2.22, 7.03], [4.15, 0.15, 6.91], [1.03, 4.29, 6.91], [5.05, 8.43, 8.27], [0.14, 4.87, 8.26], [5.18, 6.65, 8.17], [3.63, 4.39, 8.46], [1.55, 0.04, 8.47], [4.17, 8.72, 9.78], [1.01, 4.58, 9.78], [2.65, 3.97, 9.86], [2.54, 0.46, 9.86], [2.59, 2.22, 9.83], [5.18, 6.65, 11.31], [0.0, 2.22, 11.36], [1.78, 0.03, 11.38], [3.4, 4.4, 11.38], [2.59, 8.39, 12.84], [2.59, 4.91, 12.84], [2.59, 6.65, 12.84], [0.91, 4.43, 12.93], [4.27, 0.0, 12.93], [1.68, 0.0, 14.26], [3.5, 4.43, 14.26], [0.0, 3.96, 14.34], [0.0, 0.48, 14.34], [0.0, 2.22, 14.34], [2.59, 6.65, 15.84], [2.59, 2.22, 15.84], [4.41, 0.0, 15.84], [0.77, 4.43, 15.84], [5.18, 8.39, 17.33], [5.18, 4.91, 17.33], [5.18, 6.65, 17.33], [3.5, 4.43, 17.42], [1.68, 0.0, 17.42], [4.27, 0.0, 18.75], [0.91, 4.43, 18.75], [2.59, 3.96, 18.83], [2.59, 0.48, 18.83], [2.59, 2.22, 18.83], [5.18, 6.65, 20.33], [5.18, 2.22, 20.33], [1.82, 0.0, 20.33], [3.36, 4.43, 20.33], [2.59, 8.39, 21.82], [2.59, 4.91, 21.82], [2.59, 6.65, 21.82], [0.91, 4.43, 21.91], [4.27, 0.0, 21.91], [1.69, 0.01, 23.24], [3.5, 4.43, 23.23], [5.18, 3.96, 23.3], [5.18, 0.47, 23.35], [5.16, 2.22, 23.26], [2.62, 6.61, 24.85], [2.55, 2.28, 24.64], [4.5, 0.06, 24.92], [0.79, 4.42, 24.77], [0.1, 8.33, 26.41], [5.18, 4.85, 26.3], [0.06, 6.6, 26.17], [3.51, 4.26, 26.31], [1.78, 0.04, 26.53], [4.44, 0.06, 27.81], [0.89, 4.09, 27.57], [2.59, 3.91, 27.76], [2.88, 0.68, 27.66], [2.7, 2.22, 28.35], [3.19, 3.37, 50.68], [0.05, 4.65, 49.96], [2.67, 2.58, 49.41], [1.09, 2.6, 49.16], [3.22, 1.04, 49.1], [2.83, 8.34, 48.11], [1.19, 8.26, 47.85], [3.34, 3.6, 48.15], [3.4, 6.38, 48.03], [1.19, 5.0, 47.33], [2.78, 4.97, 47.35], [0.2, 2.41, 46.76], [3.51, 0.14, 46.5], [3.46, 4.76, 45.86], [0.18, 6.8, 45.63], [2.81, 0.67, 45.11], [1.23, 0.65, 45.07], [3.47, 2.11, 44.75], [2.97, 3.97, 44.09], [1.27, 3.97, 44.09], [3.43, 8.4, 44.09], [3.48, 5.82, 43.43], [1.24, 7.28, 43.03], [2.84, 7.26, 43.02], [0.16, 1.04, 42.61], [3.55, 3.3, 42.36], [3.55, 7.73, 41.63], [0.16, 5.48, 41.38], [2.84, 2.83, 40.97], [1.24, 2.84, 40.96], [3.48, 1.39, 40.56], [2.97, 8.4, 39.9], [1.27, 8.4, 39.9], [3.43, 3.96, 39.9], [3.47, 6.54, 39.24], [1.24, 5.08, 38.84], [2.84, 5.1, 38.83], [0.16, 2.45, 38.42], [3.55, 0.2, 38.17], [3.55, 4.64, 37.44], [0.16, 6.88, 37.19], [2.84, 0.67, 36.78], [1.24, 0.65, 36.77], [3.47, 2.11, 36.36], [2.97, 3.97, 35.71], [1.27, 3.97, 35.7], [3.43, 8.4, 35.71], [3.48, 5.82, 35.05], [1.23, 7.26, 34.71], [2.81, 7.26, 34.69], [0.17, 1.11, 34.18], [3.5, 3.23, 33.92], [3.52, 7.8, 33.31], [0.18, 5.47, 33.0], [2.8, 2.95, 32.46], [1.21, 2.91, 32.5], [3.43, 1.53, 31.83], [2.84, 8.48, 31.72], [1.19, 8.6, 31.96], [3.36, 4.25, 31.55], [3.17, 6.88, 30.78], [1.09, 5.17, 30.61], [2.65, 5.36, 30.44], [0.05, 2.91, 29.82], [3.3, 4.84, 29.05]], "largest_force_eV_per_A": 0.03}, "run_times": ["structure search with the learned potential PET-MAD and D3 (135 atoms): 378 s on 16 vCPUs (AMD EPYC).", "r²SCAN+rVV10 potentials and edges of a bulk crystal in our DFT code, 2 runs (14 to 26 atoms): 6 to 10 s each on 16 vCPUs (AMD EPYC).", "HSE06 band edges of a bulk crystal in our DFT code (14 atoms): 11 s on 16 vCPUs (AMD EPYC).", "HSE06 band edges of a bulk crystal in our DFT code (26 atoms): 10 s on 60 vCPUs (AMD EPYC).", "r²SCAN+rVV10 relaxation of a slab in our DFT code, 5 runs (65 to 135 atoms): 58 to 332 s each on 16 vCPUs (AMD EPYC, Intel Xeon).", "r²SCAN+rVV10 single point of a slab in our DFT code, 5 runs (65 to 135 atoms): 31 to 226 s each on 16 vCPUs (AMD EPYC, Intel Xeon)."]}